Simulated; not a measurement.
{"material": "Pm-3m YPt₃(111) on R-3c Ga₂O₃(0001)", "family": "metals on semiconductors and insulators", "design": {"substrate": "Ga2O3 R-3c", "film": "YPt3", "fit": 1}, "method": "One abrupt interface between two stoichiometric slabs in vacuum, at 0 K, with the film strained to the substrate. Indices are on the axes of each space group's standard setting. Each crystal was relaxed beforehand in r²SCAN+rVV10 in VASP. The learned potential PET-MAD ranked its faces and endings, and with D3 chose the arrangement, and but for magnetic metals and some other magnets set the film's thinning and inner displacements and each slab's far face, which DFT holds as they are. r²SCAN+rVV10 in our DFT code (PAW, 480 eV, dipole correction) relaxed up to 6 Å on each side of the interface, and the same atoms of each slab alone, for up to three pairs of endings. The values are those of the pair with the highest work of separation less the cost of its two cuts, which is the potential's less what the bare slabs gain in DFT. Band edges are those of the unstrained bulk crystals in HSE06, plus any spin–orbit shift from r²SCAN in VASP, lined up by the atoms' potentials in each slab's middle, and followed to the interface along any field there.", "check_against_measurements": {"summary": "The barriers were compared with published measurements on 249 pairs, whatever face was measured and with a pair's two barriers related by its measured gap, and were 0.45 eV off for electrons and 0.53 for holes (root mean square), with the largest misses on wide gaps. Their differences between two substrates under one metal beat predicting none, though for electrons only narrowly without the gaps of over 5 eV, but those between two metals on one substrate didn't: they were 0.44 eV off against 0.38, though 70% of those measured at 0.2 eV or more had the right sign. The works were compared with those of 62 pairs, mostly from liquid drops on ceramics or glass and then raised by 28% (the median by which the solid metals' calculated surface energies exceed their liquids' measured surface tensions), and were 0.76 J/m² too high on average, most of all on nitrides, SiC and diamond, and their differences were worse than predicting none (1.04 against 0.54 J/m²). The dipole is unchecked. Where two metals' barriers were calculated to differ by 0.65 eV or more, the measured difference was typically a third of that, so a ranking of metals is the calculation's, and may not hold in real contacts. The 25 electron barriers that were calculated at 0.6 eV or less, with 1.5 eV or more for holes, were 0.5 eV too low on average. About a fifth of the library was added after this comparison: most of its magnets, ordered alloys and semimetals, every crystal of over 24 atoms, and those with Pr, Nd or a noble gas. Eleven electron barriers with those metals, seven of them Cr's, were then 0.77 eV off, or 0.43 without Cr on BN, which was 2.2 eV too low. Three more were stopped unfinished.", "properties": {"electron barrier": {"bar": "missed, with an error in a change of substrate of 0.63 eV, against a bar of 0.40 and 1.31 for predicting no change", "least_change_taken_as_resolved": "0.65 eV"}, "hole barrier": {"bar": "missed, with an error in a change of substrate of 0.80 eV, against a bar of 0.40 and 1.71 for predicting no change", "least_change_taken_as_resolved": "0.8 eV"}}, "failed": {"a barrier's change between two metals on one substrate": "an error of 0.44 eV, against a bar of 0.40 and 0.38 for predicting no change", "work of separation": "an error in a change of 1.04 J/m², against a bar of 0.45 and 0.54 for predicting no change"}}, "known_limit": "Against measurements of liquid metals on crystals with a gap, this method's works of separation did worse than predicting no change. They are those of ideal, clean faces, and can be many times the measured ones, above all on diamond, SiC and nitrides. Our DFT code often warns that a k-mesh, which is shifted off Γ, lacks the crystal's symmetry. For 107 bulk crystals with that warning, the HSE06 gaps were within 0.1 eV of VASP's. Its effect on the slabs is untested.", "warnings": ["Nothing tests how far the two crystals would react in time, or whether this interface could be grown. Other faces, endings or oxygen contents can give very different values."], "caution": "Some of these results are doubtful; see the notes after them.", "substrate": {"formula": "Ga2O3", "space_group": "R-3c", "lattice_lengths_A": [4.985, 4.985, 13.421], "face": "(0001)", "cells_in_the_ending": 1, "outer_planes_before_relaxing": "Ga, O₃ at 0.8 Å, Ga at 1.6 Å, Ga at 2.2 Å", "on_the_relaxed_bare_face": "each element's outermost atom lies at a depth of 0.0 Å for Ga and 0.1 Å for O", "hse06_gap_eV": 4.63, "r2scan_rvv10_gap_without_spin_orbit_coupling_eV": 3.53, "spin_orbit_coupling_included": true, "bare_ionisation_energy_eV": 7.95, "bare_electron_affinity_eV": 3.31}, "film": {"formula": "YPt3", "space_group": "Pm-3m", "lattice_lengths_A": [4.088, 4.088, 4.088], "face": "(111)", "cells_in_the_ending": 1, "outer_planes_before_relaxing": "YPt₃, YPt₃ at 2.4 Å", "on_the_relaxed_bare_face": "each element's outermost atom lies at a depth of 0.0 Å for Y and 0.2 Å for Pt", "note": "The lattice lengths are the unstrained crystal's, and the bare levels the strained film's.", "bare_work_function_eV": 4.38}, "fit": "3 cells of YPt₃(111) on 4 of Ga₂O₃(0001), with [11-2] along [1-210], in 86.1 Å² and 220 atoms; the film is strained by −0.4% and −0.4% in the plane and +0.5% along its normal", "values": {"electron_barrier_eV": 0.88, "hole_barrier_eV": 3.75, "work_of_separation_J_per_m2": 1.96, "shortest_distance_across_A": 2.36, "interface_dipole_eV": 0.19}, "standard_errors": {}, "definitions": {"electron_barrier_eV": "The substrate's conduction edge less the Fermi level.", "hole_barrier_eV": "The Fermi level less the substrate's valence edge.", "work_of_separation_J_per_m2": "The energy to part the interface into two relaxed slabs, with the film still strained.", "shortest_distance_across_A": "The shortest distance between an atom of the substrate and one of the film.", "interface_dipole_eV": "How far joining raises the film's levels against the substrate's, from where a common vacuum level puts them."}, "search": ["the learned potential PET-MAD, with D3's dispersion, relaxed 32 placings, and has a work of separation of 2.06 J/m² for this one", "Ga₂O₃ ends, before relaxing and in one cell of its face, in Ga, O₃ at 0.8 Å, Ga at 1.6 Å, Ga at 2.2 Å", "YPt₃ ends, before relaxing and in one cell of its face, in YPt₃, YPt₃ at 2.4 Å"], "other_endings": [], "bonding": "shortest distance across 2.36 Å (Pt–Ga, the film's atom first); contacts within 1.17 times their covalent radii and 0.7 Å of both atoms' shortest: Pt–Ga 3.5 per nm² at 2.36 Å, Y–O 10.5 per nm² at 2.42–2.63 Å, Y–Ga 2.3 per nm² at 2.92–3.13 Å", "structure": {"cell_A": [[9.971, 0.0, 0.0], [-4.985, 8.635, 0.0], [0.0, 0.0, 43.2]], "symbols": "Ga O O O Ga Ga O O O Ga Ga O O O Ga Ga O O O Ga Ga O O O Ga Ga O O O Ga Ga O O O Ga Ga O O O Ga Ga O O O Ga Ga O O O Ga Ga O O O Ga Ga O O O Ga Ga O O O Ga Ga O O O Ga Ga O O O Ga Ga O O O Ga Ga O O O Ga Ga O O O Ga Ga O O O Ga Ga O O O Ga Ga O O O Ga Ga O O O Ga Ga O O O Ga Ga O O O Ga Ga O O O Ga Ga O O O Ga Ga O O O Ga Ga O O O Ga Ga O O O Ga Ga O O O Ga Ga O O O Ga Ga O O O Ga Y Pt Pt Pt Y Pt Pt Pt Y Pt Pt Pt Y Pt Pt Pt Y Pt Pt Pt Y Pt Pt Pt Y Pt Pt Pt Y Pt Pt Pt Y Pt Pt Pt Y Pt Pt Pt Y Pt Pt Pt Y Pt Pt Pt Y Pt Pt Pt Y Pt Pt Pt Y Pt Pt Pt", "substrate_atoms": 160, "positions_from_the_learned_potential_A": [[-0.0, 2.88, 7.43], [1.77, 2.94, 7.56], [-0.94, 4.38, 7.56], [4.15, 1.32, 7.56], [2.49, 1.44, 8.45], [2.49, 4.32, 8.8], [3.26, 2.78, 9.8], [0.95, 1.43, 9.8], [3.27, 0.11, 9.8], [-0.0, 2.88, 10.66], [2.49, 1.44, 11.22], [-0.76, 1.57, 12.05], [1.51, 2.88, 12.05], [-0.76, 4.19, 12.05], [2.49, 4.32, 12.87], [-0.0, 2.88, 13.46], [0.76, 1.31, 14.29], [0.98, 4.32, 14.29], [3.25, 3.01, 14.29], [2.49, 1.44, 15.11], [2.49, 4.32, 15.7], [1.74, 0.13, 16.52], [4.01, 1.44, 16.52], [1.74, 2.75, 16.52], [-0.0, 2.88, 17.35], [2.49, 1.44, 17.94], [0.74, 4.18, 18.79], [-1.55, 2.88, 18.81], [0.75, 1.58, 18.78], [2.45, 4.32, 19.62], [-0.02, 2.86, 20.21], [1.72, 2.98, 21.11], [-0.99, 4.34, 21.01], [4.24, 1.46, 21.11], [2.46, 1.43, 22.11], [2.44, 4.3, 22.47], [3.33, 2.84, 23.34], [0.87, 1.32, 23.37], [3.31, 0.09, 23.16], [-0.07, 2.85, 23.93], [-2.49, 7.2, 7.43], [-0.73, 7.26, 7.56], [1.55, 0.06, 7.56], [1.66, 5.63, 7.56], [-0.0, 5.76, 8.45], [4.98, 0.0, 8.8], [0.77, 7.09, 9.8], [-1.54, 5.75, 9.8], [0.78, 4.42, 9.8], [-2.49, 7.2, 10.66], [-0.0, 5.76, 11.22], [-3.25, 5.89, 12.05], [-0.98, 7.2, 12.05], [-3.25, 8.51, 12.05], [-0.0, 8.64, 12.87], [-2.49, 7.2, 13.46], [-1.74, 5.63, 14.29], [-1.51, 8.64, 14.29], [0.76, 7.33, 14.29], [-0.0, 5.76, 15.11], [-0.0, 8.64, 15.7], [-0.76, 4.45, 16.52], [1.51, 5.76, 16.52], [-0.76, 7.07, 16.52], [-2.49, 7.2, 17.35], [-0.0, 5.76, 17.94], [-1.72, 8.54, 18.81], [-3.99, 7.19, 18.77], [-1.73, 5.91, 18.79], [0.02, 8.59, 19.62], [-2.5, 7.22, 20.21], [-0.73, 7.32, 21.01], [1.54, 0.05, 21.01], [1.73, 5.6, 21.01], [0.0, 5.76, 21.9], [0.04, 8.59, 22.47], [0.76, 7.06, 23.32], [-1.5, 5.76, 23.32], [0.75, 4.45, 23.32], [-2.48, 7.27, 23.93], [4.99, 2.88, 7.43], [6.75, 2.94, 7.56], [4.05, 4.38, 7.56], [9.14, 1.32, 7.56], [7.48, 1.44, 8.45], [7.48, 4.32, 8.8], [8.24, 2.78, 9.8], [5.94, 1.43, 9.8], [8.25, 0.11, 9.8], [4.98, 2.88, 10.66], [7.48, 1.44, 11.22], [4.23, 1.57, 12.05], [6.5, 2.88, 12.05], [4.23, 4.19, 12.05], [7.48, 4.32, 12.87], [4.99, 2.88, 13.46], [5.74, 1.31, 14.29], [5.97, 4.32, 14.29], [8.23, 3.01, 14.29], [7.48, 1.44, 15.11], [7.48, 4.32, 15.7], [6.72, 0.13, 16.52], [8.99, 1.44, 16.52], [6.72, 2.75, 16.52], [4.99, 2.88, 17.35], [7.48, 1.44, 17.94], [5.79, 4.2, 18.76], [3.45, 2.91, 18.76], [5.73, 1.53, 18.76], [-2.46, 4.36, 19.62], [4.99, 2.88, 19.95], [6.59, 2.94, 21.11], [4.13, 4.23, 21.11], [9.16, 1.3, 21.0], [7.51, 1.41, 22.11], [-2.48, 4.38, 22.47], [8.24, 2.82, 23.16], [5.85, 1.46, 23.34], [8.4, 0.09, 23.36], [4.99, 2.88, 22.41], [2.49, 7.2, 7.43], [4.26, 7.26, 7.56], [6.54, 0.06, 7.56], [6.65, 5.63, 7.56], [4.98, 5.76, 8.45], [9.97, 0.0, 8.8], [5.75, 7.09, 9.8], [3.44, 5.75, 9.8], [5.76, 4.42, 9.8], [2.49, 7.2, 10.66], [4.99, 5.76, 11.22], [1.74, 5.89, 12.05], [4.01, 7.2, 12.05], [1.74, 8.51, 12.05], [4.99, 8.64, 12.87], [2.49, 7.2, 13.46], [3.25, 5.63, 14.29], [3.47, 8.64, 14.29], [5.74, 7.33, 14.29], [4.99, 5.76, 15.11], [4.99, 8.64, 15.7], [4.23, 4.45, 16.52], [6.5, 5.76, 16.52], [4.23, 7.07, 16.52], [2.49, 7.2, 17.35], [4.99, 5.76, 17.94], [3.24, 8.5, 18.78], [1.0, 7.18, 18.79], [3.27, 5.86, 18.81], [0.0, 0.0, 19.53], [2.52, 7.19, 20.21], [4.26, 7.28, 21.0], [1.55, 8.63, 21.11], [-3.26, 5.66, 21.11], [5.0, 5.8, 22.11], [0.0, 0.0, 22.24], [5.7, 7.23, 23.36], [3.41, 5.72, 23.16], [5.78, 4.33, 23.34], [2.56, 7.15, 23.93], [-1.66, 8.63, 35.77], [0.83, 4.33, 35.53], [0.83, 1.42, 35.53], [3.34, 2.88, 35.53], [4.99, 2.87, 33.21], [2.51, 1.42, 33.22], [2.51, 4.33, 33.22], [-0.02, 8.63, 33.22], [1.67, 2.87, 30.86], [-0.83, 7.19, 30.86], [4.16, 1.43, 30.86], [-3.32, 8.63, 30.86], [3.34, 0.01, 28.54], [0.8, 4.35, 28.51], [0.8, 1.4, 28.51], [3.36, 2.87, 28.48], [4.98, 2.88, 25.28], [2.51, 1.42, 26.25], [2.5, 4.35, 26.25], [-0.03, 8.63, 26.25], [-1.66, 2.88, 35.77], [-4.16, 7.2, 35.53], [5.82, 4.3, 35.53], [-1.64, 5.75, 35.53], [0.01, 5.75, 33.21], [-2.48, 4.29, 33.22], [-2.48, 7.21, 33.22], [-0.02, 2.87, 33.22], [6.65, 5.75, 30.86], [9.14, 1.43, 30.86], [-0.83, 4.31, 30.86], [6.65, 2.87, 30.86], [8.29, 2.87, 28.54], [-4.16, 7.23, 28.51], [5.8, 4.28, 28.48], [-1.62, 5.76, 28.51], [0.0, 5.76, 25.16], [-2.47, 4.29, 26.25], [-2.52, 7.13, 26.29], [0.06, 2.89, 26.29], [3.33, 5.75, 35.77], [5.82, 1.45, 35.53], [0.83, 7.18, 35.53], [3.34, 8.63, 35.53], [-4.98, 8.63, 33.21], [2.51, 7.17, 33.22], [7.49, 1.45, 33.22], [4.97, 5.75, 33.22], [1.67, 8.63, 30.86], [4.16, 4.31, 30.86], [4.16, 7.19, 30.86], [1.67, 5.75, 30.86], [3.34, 5.73, 28.55], [5.8, 1.46, 28.48], [0.82, 7.15, 28.51], [3.37, 8.62, 28.51], [4.98, 8.63, 25.29], [2.45, 7.24, 26.29], [7.48, 1.46, 26.25], [4.96, 5.75, 26.26]], "relaxed_positions_A": [[-0.0, 2.88, 7.43], [1.77, 2.94, 7.56], [-0.94, 4.38, 7.56], [4.15, 1.32, 7.56], [2.49, 1.44, 8.45], [2.49, 4.32, 8.8], [3.26, 2.78, 9.8], [0.95, 1.43, 9.8], [3.27, 0.11, 9.8], [-0.0, 2.88, 10.66], [2.49, 1.44, 11.22], [-0.76, 1.57, 12.05], [1.51, 2.88, 12.05], [-0.76, 4.19, 12.05], [2.49, 4.32, 12.87], [0.0, 2.88, 13.46], [0.76, 1.31, 14.29], [0.98, 4.32, 14.29], [3.25, 3.01, 14.29], [2.49, 1.44, 15.11], [2.49, 4.32, 15.7], [1.74, 0.13, 16.52], [4.01, 1.44, 16.52], [1.74, 2.75, 16.52], [0.0, 2.88, 17.35], [2.49, 1.44, 17.94], [0.74, 4.18, 18.76], [-1.55, 2.88, 18.78], [0.75, 1.58, 18.75], [2.45, 4.32, 19.63], [-0.02, 2.86, 20.21], [1.72, 2.99, 21.07], [-0.99, 4.35, 20.98], [4.23, 1.46, 21.07], [2.45, 1.43, 22.1], [2.43, 4.3, 22.46], [3.32, 2.84, 23.3], [0.86, 1.33, 23.32], [3.31, 0.08, 23.12], [-0.08, 2.84, 23.93], [-2.49, 7.2, 7.43], [-0.73, 7.26, 7.56], [1.55, 0.06, 7.56], [1.66, 5.63, 7.56], [-0.0, 5.76, 8.45], [4.98, 0.0, 8.8], [0.77, 7.09, 9.8], [-1.54, 5.75, 9.8], [0.78, 4.42, 9.8], [-2.49, 7.2, 10.66], [-0.0, 5.76, 11.22], [-3.25, 5.89, 12.05], [-0.98, 7.2, 12.05], [-3.25, 8.51, 12.05], [0.0, 8.64, 12.87], [-2.49, 7.2, 13.46], [-1.74, 5.63, 14.29], [-1.51, 8.64, 14.29], [0.76, 7.33, 14.29], [0.0, 5.76, 15.11], [0.0, 8.64, 15.7], [-0.76, 4.45, 16.52], [1.51, 5.76, 16.52], [-0.76, 7.07, 16.52], [-2.49, 7.2, 17.35], [0.0, 5.76, 17.94], [-1.71, 8.53, 18.79], [-3.99, 7.2, 18.75], [-1.74, 5.91, 18.76], [0.02, 8.6, 19.63], [-2.5, 7.22, 20.21], [-0.73, 7.32, 20.98], [1.53, 0.05, 20.97], [1.72, 5.6, 20.98], [0.0, 5.76, 21.91], [0.04, 8.59, 22.46], [0.77, 7.05, 23.29], [-1.51, 5.77, 23.29], [0.74, 4.44, 23.29], [-2.49, 7.28, 23.93], [4.99, 2.88, 7.43], [6.75, 2.94, 7.56], [4.05, 4.38, 7.56], [9.14, 1.32, 7.56], [7.48, 1.44, 8.45], [7.48, 4.32, 8.8], [8.24, 2.78, 9.8], [5.94, 1.43, 9.8], [8.25, 0.11, 9.8], [4.98, 2.88, 10.66], [7.48, 1.44, 11.22], [4.23, 1.57, 12.05], [6.5, 2.88, 12.05], [4.23, 4.19, 12.05], [7.48, 4.32, 12.87], [4.99, 2.88, 13.46], [5.74, 1.31, 14.29], [5.97, 4.32, 14.29], [8.23, 3.01, 14.29], [7.48, 1.44, 15.11], [7.48, 4.32, 15.7], [6.72, 0.13, 16.52], [8.99, 1.44, 16.52], [6.72, 2.75, 16.52], [4.99, 2.88, 17.35], [7.48, 1.44, 17.94], [5.78, 4.19, 18.73], [3.45, 2.91, 18.73], [5.72, 1.53, 18.73], [-2.47, 4.36, 19.62], [4.99, 2.88, 19.95], [6.59, 2.94, 21.07], [4.13, 4.24, 21.07], [9.16, 1.3, 20.97], [7.51, 1.4, 22.1], [-2.47, 4.38, 22.46], [8.25, 2.82, 23.11], [5.85, 1.46, 23.3], [8.39, 0.09, 23.32], [4.99, 2.88, 22.41], [2.49, 7.2, 7.43], [4.26, 7.26, 7.56], [6.54, 0.06, 7.56], [6.65, 5.63, 7.56], [4.98, 5.76, 8.45], [9.97, 0.0, 8.8], [5.75, 7.09, 9.8], [3.44, 5.75, 9.8], [5.76, 4.42, 9.8], [2.49, 7.2, 10.66], [4.99, 5.76, 11.22], [1.74, 5.89, 12.05], [4.01, 7.2, 12.05], [1.74, 8.51, 12.05], [4.99, 8.64, 12.87], [2.49, 7.2, 13.46], [3.25, 5.63, 14.29], [3.47, 8.64, 14.29], [5.74, 7.33, 14.29], [4.99, 5.76, 15.11], [4.99, 8.64, 15.7], [4.23, 4.45, 16.52], [6.5, 5.76, 16.52], [4.23, 7.07, 16.52], [2.49, 7.2, 17.35], [4.99, 5.76, 17.94], [3.24, 8.49, 18.75], [1.0, 7.19, 18.76], [3.26, 5.85, 18.78], [-0.0, 0.0, 19.54], [2.52, 7.18, 20.21], [4.27, 7.28, 20.97], [1.54, 8.63, 21.07], [-3.26, 5.65, 21.07], [5.0, 5.8, 22.1], [0.0, -0.0, 22.24], [5.7, 7.22, 23.32], [3.4, 5.73, 23.11], [5.78, 4.34, 23.3], [2.57, 7.15, 23.93], [-1.66, 8.64, 35.77], [0.83, 4.33, 35.53], [0.83, 1.43, 35.53], [3.34, 2.88, 35.53], [4.99, 2.88, 33.21], [2.51, 1.42, 33.22], [2.5, 4.34, 33.22], [-0.02, 8.64, 33.22], [1.66, 2.88, 30.86], [-0.83, 7.2, 30.86], [4.16, 1.44, 30.86], [-3.32, 8.64, 30.86], [3.34, 0.02, 28.54], [0.78, 4.34, 28.5], [0.79, 1.41, 28.49], [3.36, 2.88, 28.47], [4.99, 2.88, 25.33], [2.52, 1.42, 26.25], [2.5, 4.35, 26.25], [-0.04, 8.63, 26.25], [-1.66, 2.88, 35.77], [-4.16, 7.21, 35.53], [5.81, 4.31, 35.53], [-1.64, 5.76, 35.53], [0.0, 5.76, 33.21], [-2.48, 4.3, 33.22], [-2.48, 7.22, 33.22], [-0.02, 2.88, 33.22], [6.65, 5.76, 30.86], [9.14, 1.44, 30.86], [-0.83, 4.32, 30.86], [6.65, 2.88, 30.86], [8.28, 2.87, 28.54], [-4.16, 7.25, 28.49], [5.8, 4.29, 28.47], [-1.61, 5.78, 28.5], [-0.0, 5.76, 25.19], [-2.47, 4.28, 26.25], [-2.52, 7.12, 26.28], [0.06, 2.89, 26.28], [3.33, 5.76, 35.77], [5.81, 1.46, 35.53], [0.83, 7.19, 35.53], [3.34, 8.64, 35.53], [-4.98, 8.64, 33.21], [2.51, 7.18, 33.22], [7.49, 1.46, 33.22], [4.97, 5.76, 33.22], [1.66, 8.64, 30.86], [4.16, 4.32, 30.86], [4.16, 7.2, 30.86], [1.66, 5.76, 30.86], [3.34, 5.73, 28.54], [5.8, 1.47, 28.47], [0.83, 7.14, 28.5], [3.37, 8.6, 28.49], [4.99, 8.63, 25.37], [2.45, 7.24, 26.28], [7.48, 1.46, 26.25], [4.95, 5.74, 26.25]], "largest_force_eV_per_A": 0.059}, "notes_on_the_results": {"warnings": ["The joined cell has rearranged, moving an atom of Ga in Ga₂O₃ by 1.6 Å, and another search could end elsewhere."]}, "run_times": ["structure search with the learned potential PET-MAD and D3 (220 atoms): 618 s on 16 vCPUs (Intel Xeon).", "r²SCAN+rVV10 potentials and edges of a bulk crystal in our DFT code (10 atoms): 5 s on 16 vCPUs (AMD EPYC).", "HSE06 band edges of a bulk crystal in our DFT code (10 atoms): 7 s on 16 vCPUs (AMD EPYC).", "r²SCAN+rVV10 relaxation of a slab in our DFT code, 3 runs (60 to 220 atoms): 69 to 1,739 s each on 16 vCPUs (Intel Xeon).", "r²SCAN+rVV10 single point of a slab in our DFT code (220 atoms): 281 s on 60 vCPUs (AMD EPYC).", "r²SCAN+rVV10 single point of a slab in our DFT code, 2 runs (60 to 160 atoms): 53 to 243 s each on 16 vCPUs (Intel Xeon)."]}